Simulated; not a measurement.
{"series": "Substitutional Os at the 1/2⟨111⟩ 71° mixed dislocation in bcc elements", "what_changes": "the host", "about": "These values are gathered from the members' own records, and the series may have further members that aren't given here. A pair of members is compared in the methods that have both. The methods disagree on it if two put it in opposite orders, each by more than any stated margin, and it's otherwise too close to tell if one is within that margin. Signs are counted likewise. A percentage is null where the mean size is within the margin. Agreement between methods doesn't show that they're right.", "quantities": [{"quantity": "the binding energy at the best place found, in eV (positive for attraction)", "methods_and_checks": ["Plane-wave PAW DFT, on periodic arrays of dislocations 1 to 4 nm apart. PBEsol relaxed the structures, or RPBE those of Fe, Co and Ni, and the other methods are single points. This kind of calculation narrowly missed its check against measurements. r²SCAN gave 9 of 13 bindings within a factor of 1.5 (median error 18%), while H in Al, N in Fe, O in Ta and Ag in Al were 36 to 70% too weak. Differences between like cases had 13 of 16 signs right, but a median error of 53%, where 50% was allowed. That covers only the hosts Al, Fe, Ni, Cu, Ag, Ta and W."], "members": [{"member": "Nb", "note": "Its record lists doubts.", "PBEsol": 0.01, "r²SCAN": 0.02, "RPBE": 0.06}, {"member": "Mo", "PBEsol": 0.62, "r²SCAN": 0.62, "RPBE": 0.6}, {"member": "Ta", "PBEsol": 0.15, "r²SCAN": 0.18, "RPBE": 0.22}, {"member": "W", "PBEsol": 0.98, "r²SCAN": 1.01, "RPBE": 0.95}], "agreement": {"margin": 0.03, "all methods": {"on_each_member's_sign": {"agree": 3, "disagree": 0, "too_close_to_tell": 1}, "on_each_pair's_order": {"agree": 6, "disagree": 0}}, "r²SCAN against PBEsol": {"on_each_member's_sign": {"agree": 3, "disagree": 0, "too_close_to_tell": 1}, "on_each_pair's_order": {"agree": 6, "disagree": 0}, "mean_difference": 0.0175, "mean_absolute_difference_as_percent_of_the_mean_size": 4.0, "mean_absolute_difference_in_changes_between_members_as_percent_of_their_mean_size": 3.3}, "RPBE against PBEsol": {"on_each_member's_sign": {"agree": 3, "disagree": 0, "too_close_to_tell": 1}, "on_each_pair's_order": {"agree": 6, "disagree": 0}, "mean_difference": 0.0175, "mean_absolute_difference_as_percent_of_the_mean_size": 9.7, "mean_absolute_difference_in_changes_between_members_as_percent_of_their_mean_size": 10.9}}}]}